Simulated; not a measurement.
{"formula": "Rb3LaAs2O6", "space_group": "P-3m1", "property": "elastic stiffness", "method": {"name": "r²SCAN, from the stresses under strains of about 1% with the atoms relaxed, at 0 K", "program": "dft", "known_error": "In our tests of r²SCAN on semiconductors and insulators without moments, the bulk modulus was typically 6% from the measured one (167 crystals), and the shear modulus 4%, mostly too high (57)."}, "notes": ["The constants are the independent ones, in Voigt's notation, with x along a and y in the plane of a and b.", "The first three moduli are a polycrystal's, as Hill's means of Reuss's and Voigt's bounds, and they give the sound speeds and the Debye temperature. The hydrostatic bulk modulus is a single crystal's, in the limit of zero pressure. The minimum conductivity is Cahill's estimate of what vibrations alone would carry in the same solid fully disordered, at high temperature, and isn't the crystal's.", "An elastically stable crystal can still have unstable vibrations.", "The remaining notes are on the crystal's structure and ground state.", "The gap in r²SCAN is typically 20 to 30% too narrow, by our tests."], "values": {"bulk_modulus_GPa": 39.6, "shear_modulus_GPa": 23.3, "young_modulus_GPa": 58.5, "poisson_ratio": 0.25, "elastically_stable": true, "elastic_constants_GPa": {"C11": 106, "C12": 32.1, "C13": 15.5, "C33": 49.0, "C44": 13.5, "C14": -1.0}, "density_g_per_cm3": 4.44, "hydrostatic_bulk_modulus_GPa": 36.1, "bulk_modulus_bounds_GPa": [36.1, 43.1], "shear_modulus_bounds_GPa": [20.6, 26.1], "universal_anisotropy_index": 1.5, "bulk_over_shear_modulus": 1.7, "young_moduli_along_x_y_z_GPa": [94.1, 94.1, 45.5], "linear_compressibilities_along_x_y_z_per_TPa": [5.31, 5.31, 17.0], "longitudinal_sound_speed_km_per_s": 3.99, "transverse_sound_speed_km_per_s": 2.29, "mean_sound_speed_km_per_s": 2.55, "debye_temperature_K": 279, "minimum_lattice_thermal_conductivity_W_per_m_K": 0.65}, "structure": {"cell": {"a": 6.096, "c": 7.445}, "sites": [["Rb", "1a", 0, 0, 0], ["Rb", "2d", "1/3", "2/3", 0.3298], ["La", "1b", 0, 0, 0.5], ["As", "2d", "1/3", "2/3", 0.7969], ["O", "6i", 0.1843, 0.8157, 0.6893]], "relaxed_in": "r²SCAN", "starting_structure": "a guess, made by putting other elements into another crystal's structure, and relaxing or resizing it with learned potentials"}, "ground_state": {"method": "r²SCAN", "program": "dft", "energy_above_hull_meV_per_atom": 0, "magnetic_order": "none"}, "run_times": {"this_property": ["r²SCAN relaxation in a fixed cell for the elastic constants, 4 runs (12 atoms, 100 k-points, 5 steps): 12 to 21 s each on 16 vCPUs (Intel Xeon), summing to 68 s.", "r²SCAN relaxation in a fixed cell for the elastic constants (12 atoms, 100 k-points, 3 steps): 17 s on 4 vCPUs (Intel Xeon).", "Together these used 19 vCPU-minutes."]}}